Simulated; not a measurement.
{"material": "Fm-3m YN(100) on I4/mmm Ca₂ZnN₂(001)", "family": "junctions of semiconductors and insulators", "design": {"substrate": "Ca2ZnN2", "film": "YN", "fit": 1}, "method": "One abrupt interface between two stoichiometric slabs in vacuum, at 0 K, with the film strained to the substrate. Indices are on the axes of each space group's standard setting. Each crystal was relaxed beforehand in r²SCAN+rVV10 in VASP. The learned potential PET-MAD ranked its faces and endings, and with D3 chose the arrangement, and but for magnetic metals and some other magnets set the film's thinning and inner displacements and each slab's far face, which DFT holds as they are. r²SCAN+rVV10 in our DFT code (PAW, 480 eV, dipole correction) relaxed up to 6 Å on each side of the interface, and the same atoms of each slab alone, for up to three pairs of endings. The values are those of the pair with the highest work of separation less the cost of its two cuts, which is the potential's less what the bare slabs gain in DFT. Band edges are those of the unstrained bulk crystals in HSE06, plus any spin–orbit shift from r²SCAN in VASP, lined up by the atoms' potentials in each slab's middle, and followed to the interface along any field there.", "check_against_measurements": {"summary": "The valence offsets were compared with published measurements on 103 pairs, whatever face was measured, and the conduction offsets on 40, many of them derived from measured gaps. They were 0.91 and 0.93 eV off (root mean square). Half of the valence offsets were within 0.38 eV, but 19 missed by over 1 eV, and the worst by 3.9 eV. Sorted afterwards, those with a face that is said to be made neutral by a partly filled plane, or with a warning of a field, did no better than predicting no change, and those with a gap of over 6 eV were about 1.2 eV off. The work and the dipole are unchecked. About a fifth of the library was added after this comparison: most of its magnets, ordered alloys and semimetals, every crystal of over 24 atoms, and those with Pr, Nd or a noble gas.", "properties": {"valence offset": {"bar": "missed, with a mean error in a change of 0.92 eV, against a bar of 0.35 and 1.76 for predicting no change", "least_change_taken_as_resolved": "0.95 eV"}, "conduction offset": {"bar": "missed, with a mean error in a change of 0.70 eV, against a bar of 0.35 and 1.42 for predicting no change", "least_change_taken_as_resolved": "0.95 eV"}}}, "known_limit": "Our DFT code often warns that a k-mesh, which is shifted off Γ, lacks the crystal's symmetry. For 107 bulk crystals with that warning, the HSE06 gaps were within 0.1 eV of VASP's. Its effect on the slabs is untested.", "warnings": ["Nothing tests how far the two crystals would react in time, or whether this interface could be grown. Other faces, endings or oxygen contents can give very different values."], "substrate": {"formula": "Ca2ZnN2", "space_group": "I4/mmm", "lattice_lengths_A": [3.563, 3.563, 12.53], "face": "(001)", "cells_in_the_ending": 1, "outer_planes_before_relaxing": "CaN, Zn at 2.0 Å", "on_the_relaxed_bare_face": "each element's outermost atom lies at a depth of 0.0 Å for Ca, 0.2 Å for N and 2.0 Å for Zn", "hse06_gap_eV": 1.6, "r2scan_rvv10_gap_without_spin_orbit_coupling_eV": 0.94, "spin_orbit_coupling_included": true, "bare_ionisation_energy_eV": 2.53, "bare_electron_affinity_eV": 0.93}, "film": {"formula": "YN", "space_group": "Fm-3m", "lattice_lengths_A": [4.887, 4.887, 4.887], "face": "(100)", "cells_in_the_ending": 1, "outer_planes_before_relaxing": "YN, YN at 2.4 Å", "on_the_relaxed_bare_face": "each element's outermost atom lies at a depth of 0.0 Å for Y and 0.0 Å for N", "note": "The lattice lengths are the unstrained crystal's, and the bare levels the strained film's.", "hse06_gap_eV": 1.06, "r2scan_rvv10_gap_without_spin_orbit_coupling_eV": 0.55, "spin_orbit_coupling_included": true, "bare_ionisation_energy_eV": 4.38, "bare_electron_affinity_eV": 3.32}, "fit": "1 cell of YN(100) on 1 of Ca₂ZnN₂(001), with [01-1] along [010], in 12.7 Å² and 40 atoms; the film is strained by +3.1% and +3.1% in the plane and −1.2% along its normal", "values": {"valence_offset_eV": 0.04, "conduction_offset_eV": -0.49, "work_of_separation_J_per_m2": 2.4, "shortest_distance_across_A": 2.36, "interface_dipole_eV": 1.9, "alignment": "between types I and II, as the two valence edges are nearly level"}, "standard_errors": {}, "definitions": {"valence_offset_eV": "The film's valence edge less the substrate's.", "conduction_offset_eV": "The film's conduction edge less the substrate's.", "work_of_separation_J_per_m2": "The energy to part the interface into two relaxed slabs, with the film still strained.", "shortest_distance_across_A": "The shortest distance between an atom of the substrate and one of the film.", "interface_dipole_eV": "How far joining raises the film's levels against the substrate's, from where a common vacuum level puts them."}, "search": ["the learned potential PET-MAD, with D3's dispersion, relaxed 32 placings, and has a work of separation of 2.51 J/m² for this one", "Ca₂ZnN₂ ends, before relaxing and in one cell of its face, in CaN, Zn at 2.0 Å", "YN ends, before relaxing and in one cell of its face, in YN, YN at 2.4 Å"], "other_endings": [], "bonding": "shortest distance across 2.36 Å (N–Ca, the film's atom first); contacts within 1.17 times their covalent radii and 0.7 Å of both atoms' shortest: N–Ca 7.9 per nm² at 2.36 Å, Y–N 7.9 per nm² at 2.46 Å", "structure": {"cell_A": [[3.563, 0.0, 0.0], [0.0, 3.563, 0.0], [0.0, 0.0, 60.48]], "symbols": "Ca N Zn N Ca Ca N Zn N Ca Ca N Zn N Ca Ca N Zn N Ca Y N Y N Y N Y N Y N Y N Y N Y N Y N Y N", "substrate_atoms": 20, "positions_from_the_learned_potential_A": [[0.0, 0.0, 6.89], [1.78, 1.78, 7.13], [1.78, 1.78, 8.96], [1.78, 1.78, 10.78], [0.0, 3.56, 10.98], [1.78, 1.78, 13.15], [3.56, 3.56, 13.36], [0.0, 0.0, 15.19], [0.0, 0.0, 17.01], [1.78, 1.78, 17.23], [0.0, 0.0, 19.41], [1.78, 1.78, 19.63], [1.78, 1.78, 21.45], [1.78, 1.78, 23.28], [0.0, 0.0, 23.49], [1.78, 1.78, 25.64], [3.56, 0.0, 25.88], [0.01, 3.56, 27.69], [0.01, 3.56, 29.52], [1.79, 1.78, 29.61], [1.8, 1.78, 53.59], [0.01, 3.56, 53.56], [0.02, 0.0, 51.25], [1.79, 1.78, 51.27], [1.8, 1.79, 48.83], [0.02, 0.0, 48.83], [0.02, 0.0, 46.42], [1.8, 1.79, 46.42], [1.8, 1.79, 44.0], [0.02, 0.0, 44.0], [0.02, 0.0, 41.59], [1.8, 1.79, 41.59], [1.8, 1.79, 39.17], [0.02, 0.0, 39.17], [0.02, 0.0, 36.76], [1.8, 1.79, 36.76], [1.8, 1.78, 34.32], [0.01, 0.0, 34.35], [0.02, 0.0, 31.9], [1.79, 1.78, 31.98]], "relaxed_positions_A": [[0.0, 0.0, 6.89], [1.78, 1.78, 7.13], [1.78, 1.78, 8.96], [1.78, 1.78, 10.78], [0.0, 3.56, 10.98], [1.78, 1.78, 13.15], [3.56, 3.56, 13.36], [0.0, 0.0, 15.19], [0.0, 0.0, 17.01], [1.78, 1.78, 17.23], [0.0, 0.0, 19.41], [1.78, 1.78, 19.63], [1.78, 1.78, 21.45], [1.78, 1.78, 23.28], [0.0, 0.0, 23.49], [1.78, 1.78, 25.66], [3.56, 0.0, 25.88], [0.01, 3.56, 27.69], [0.01, 3.56, 29.52], [1.79, 1.78, 29.66], [1.79, 1.78, 53.61], [0.0, 3.56, 53.59], [0.02, 0.0, 51.28], [1.79, 1.78, 51.29], [1.79, 1.78, 48.85], [0.01, 0.0, 48.85], [0.01, 0.0, 46.44], [1.79, 1.78, 46.44], [1.79, 1.78, 44.03], [0.01, 0.0, 44.03], [0.01, 0.0, 41.61], [1.79, 1.78, 41.61], [1.79, 1.78, 39.2], [0.01, 0.0, 39.2], [0.01, 0.0, 36.78], [1.79, 1.78, 36.78], [1.8, 1.78, 34.37], [0.01, 0.0, 34.37], [0.01, 0.0, 31.98], [1.79, 1.78, 32.01]], "largest_force_eV_per_A": 0.017}, "run_times": ["structure search with the learned potential PET-MAD and D3 (40 atoms): 106 s on 16 vCPUs (AMD EPYC).", "r²SCAN+rVV10 potentials and edges of a bulk crystal in our DFT code, 2 runs (2 to 5 atoms): 4 to 7 s each on 16 vCPUs (AMD EPYC, Intel Xeon).", "HSE06 band edges of a bulk crystal in our DFT code, 2 runs (2 to 5 atoms): 5 to 6 s each on 16 vCPUs (AMD EPYC).", "r²SCAN+rVV10 relaxation of a slab in our DFT code, 3 runs (20 to 40 atoms): 34 to 222 s each on 16 vCPUs (AMD EPYC).", "r²SCAN+rVV10 single point of a slab in our DFT code, 3 runs (20 to 40 atoms): 13 to 64 s each on 16 vCPUs (AMD EPYC, Intel Xeon)."]}